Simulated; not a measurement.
{"subject": "Segregation of N to the Σ3 (111)[1-10] symmetric tilt boundary of Ta (bcc)", "series": ["Guests at the Σ3 (111)[1-10] symmetric tilt boundary of Ta (bcc), in which the guest changes", "N at the grain boundaries of Ta (bcc), in which the boundary changes", "N at the Σ3 (111)[1-10] symmetric tilt boundary of bcc metals, in which the host changes"], "method": "Plane-wave PAW r²SCAN, at a cutoff of 510 eV, with no spin–orbit coupling, zero-point energy or entropy. The periodic cell has 118 sites and one guest for every 0.76 nm² of the boundary, 9.3 Å from its images. Its size is fixed, and its second boundary, whose atoms are held, is 14.3 Å away. The learned potential PET-MAD proposed forms at the boundary from 65 starts. r²SCAN relaxed 7 of those forms, mostly the likeliest to be lowest. The perfect crystal, in a cell of 128 sites, was searched likewise. The starts had the guest both on sites and in holes, and an atom that it replaces goes to the perfect crystal. A guest beside a vacancy wasn't tried, and a large one may lie lower there. Relaxations ran to 0.015 eV/Å, looser than the program's default, on 6 k-points with a Gaussian smearing of 0.25 eV. Each energy is a single point on 30 k-points, at a smearing of 0.15 eV, with a search for lower electronic states, extrapolated to no smearing. In those the program solves a few k-points and interpolates to the rest, which isn't its default, and the search's trials take a coarser mesh. The other cells' meshes are about as dense. The other methods are such single points on r²SCAN's lowest structures, scaled to their own volume of Ta: PBEsol (480 eV, lengths × 0.9924) and RPBE (480 eV, lengths × 1.0104). Neighbours are an element's atoms up to 1.25 times as far as its nearest. A Bader charge is left out where the program warned that the basins are ill-defined. A segregation energy is a form's energy less that of the guest's lowest form in the perfect crystal, so a negative one means that the boundary binds it. Whether the guest would dissolve or precipitate isn't tested.", "known_errors": "In our tests on 14 cases in metals, twice the area moved the lowest segregation energy by 0.04 eV on average (6% of the mean size, and at most 0.20 eV), and the change in the work of separation by 0.05 eV on average (5% of the mean size, and at most 0.39 eV). Harder searches on other potentials found a form over 0.05 eV lower, in the bulk or at the boundary, in none of 40 random cases, and on the faces in 1 of 40.", "lab_check": "This sort missed its lab check, of segregation energies in metals. Differences between guests' enthalpies in one metal were off by 0.43 eV, or 139% of their measured size. The median of three of our higher-energy boundaries stood for a polycrystal. Ours is the lowest site's energy at 0 K, while a measurement is made hot, and averages over many sites.", "clean_boundary": {"method": "r²SCAN", "crystal": "bcc", "sigma": 3, "disorientation_deg": 60.0, "energy_J_m2": 1.348, "excess_volume_A": 0.2, "work_of_separation_J_m2": 4.56, "roomiest_hole_radius_A": 2.12, "roomiest_hole_radius_in_the_bulk_A": 1.85, "repeat_in_coincidence_cells": 4, "found_by": "A search of 24,973 trials on interatomic potentials, ranked by the learned PET-MAD, varied the grains' slide, the boundary's number of atoms and its repeat, at the crystal's composition. r²SCAN relaxed the lowest candidates, and this is the lowest of those that ended soundly, or the simplest that ties with it."}, "in_the_perfect_crystal": [{"form": "interstitial", "r²SCAN": {"nearest_site_of_the_clean_cell_A": 1.65, "guest_to_neighbours_A": {"Ta": [2.02, 2.02, 2.22, 2.23, 2.23, 2.23]}, "guest_Voronoi_volume_A3": 10.0, "largest_move_of_the_host_A": 0.37, "guest_Bader_charge_e": -1.84}}], "at_the_boundary": [{"form": "interstitial, 4.2 Å from the plane", "such_places_per_nm2": 7.93, "r²SCAN": {"nearest_site_of_the_clean_cell_A": 1.81, "guest_to_neighbours_A": {"Ta": [2.1, 2.12, 2.18, 2.18, 2.21, 2.21]}, "guest_Voronoi_volume_A3": 10.3, "largest_move_of_the_host_A": 0.29, "segregation_energy_eV": -0.67}}, {"form": "interstitial, 1.4 Å from the plane", "such_places_per_nm2": 7.93, "r²SCAN": {"nearest_site_of_the_clean_cell_A": 1.87, "guest_to_neighbours_A": {"Ta": [2.09, 2.13, 2.14, 2.14, 2.19, 2.19]}, "guest_Voronoi_volume_A3": 10.1, "largest_move_of_the_host_A": 0.26, "segregation_energy_eV": -0.56}}, {"form": "interstitial, 1.4 Å from the plane", "such_places_per_nm2": 15.86, "r²SCAN": {"nearest_site_of_the_clean_cell_A": 1.69, "guest_to_neighbours_A": {"Ta": [2.09, 2.09, 2.19, 2.2, 2.23, 2.32]}, "guest_Voronoi_volume_A3": 10.7, "largest_move_of_the_host_A": 0.44, "guest_Bader_charge_e": -1.81, "segregation_energy_eV": -0.15}}, {"form": "interstitial, on the plane", "such_places_per_nm2": 3.96, "r²SCAN": {"nearest_site_of_the_clean_cell_A": 2.07, "guest_to_neighbours_A": {"Ta": [2.1, 2.1, 2.29, 2.29, 2.29, 2.44, 2.44]}, "guest_Voronoi_volume_A3": 10.6, "largest_move_of_the_host_A": 0.21, "guest_Bader_charge_e": -1.78, "segregation_energy_eV": -0.04}}, {"form": "interstitial, 4.3 Å from the plane", "such_places_per_nm2": 15.86, "r²SCAN": {"nearest_site_of_the_clean_cell_A": 1.63, "guest_to_neighbours_A": {"Ta": [2.03, 2.04, 2.18, 2.18, 2.24, 2.26]}, "guest_Voronoi_volume_A3": 10.0, "largest_move_of_the_host_A": 0.41, "segregation_energy_eV": 0.11}}, {"form": "interstitial, 4.4 Å from the plane", "such_places_per_nm2": 7.93, "r²SCAN": {"nearest_site_of_the_clean_cell_A": 1.65, "guest_to_neighbours_A": {"Ta": [2.05, 2.05, 2.14, 2.16, 2.25, 2.25]}, "guest_Voronoi_volume_A3": 10.0, "largest_move_of_the_host_A": 0.42, "guest_Bader_charge_e": -1.83, "segregation_energy_eV": 0.11}}], "lowest_form": {"segregation_energy_eV": {"r²SCAN": -0.67, "PBEsol": -0.68, "RPBE": -0.62}, "agreement": "The methods agree on the sign. In r²SCAN, PBEsol and RPBE the boundary binds the guest. They span 0.06 eV, or 9% of the largest."}, "cohesion": {"method": "The cell is parted at the weakest cut that was found for the clean boundary (others may be as weak) by 13 Å of vacuum, with a dipole correction, and relaxed. The change in the work of separation is the guest's energy on the faces less that in its lowest form at the boundary (Rice and Wang's measure), so a positive one strengthens it and a negative one embrittles it. This is ideal brittle parting, with no plasticity, and it matters only as far as the guest gathers there. r²SCAN relaxed 10 of the potential's forms on the faces.", "lab_check": "This sort passed its lab check, of the sign of a guest's effect on cohesion in metals. Most of those measurements are loose, and the size of the change is unchecked.", "doubts": ["Some of these results are doubtful; see the notes after them."], "with_the_guest_in_its_lowest_form_on_or_just_under_either_face": {"form": "added, 0.3 Å beyond the outermost plane of a face", "r²SCAN": {"guest_to_neighbours_A": {"Ta": [2.03, 2.14, 2.14, 2.14]}, "largest_move_of_the_host_A": 0.37, "guest_Bader_charge_e": -1.65, "change_in_work_function_eV": -0.05, "segregation_energy_eV": -0.2}, "change_in_work_of_separation_eV_per_guest": {"r²SCAN": 0.47, "PBEsol": 0.56, "RPBE": 0.33}, "at_this_coverage": {"r²SCAN": {"J_m2": 0.1, "percent_of_the_clean_work": 2.2}}, "agreement": "The methods agree on the sign. In r²SCAN, PBEsol and RPBE it raises the work of separation of the boundary. They span 0.23 eV, or 41% of the largest."}, "with_the_guest_left_where_that_cut_finds_it": "That cut misses the guest, which stays 4.4 Å under a face.", "notes_on_the_results": {"doubts": ["In r²SCAN, on the faces, the cell without the guest is magnetic, which may be an artefact."]}}, "structure": {"about": "The lowest form at the boundary, relaxed in r²SCAN, in Å, from the guest outwards. The boundary is normal to z.", "cell": [[9.347, 0.0, 0.0], [4.674, 8.095, 0.0], [0.0, 0.0, 28.55]], "atoms": "N 0.00 0.00 0.00; Ta 1.46 -0.84 -1.26; Ta -1.23 0.71 1.57; Ta -1.06 0.61 -1.80; Ta 1.28 -0.74 1.61; Ta -1.06 -1.94 -0.12; Ta 1.15 1.89 -0.12; Ta 1.27 2.07 2.71; Ta -1.16 -2.14 2.71; Ta -1.11 3.35 -1.07; Ta -3.46 -0.72 -1.07; Ta 1.20 -3.43 0.84; Ta 3.57 0.68 0.84; Ta -1.08 -2.07 -2.98; Ta 1.26 1.97 -2.98; Ta -3.44 1.98 -0.12; Ta -1.13 3.50 1.74; Ta -3.59 -0.77 1.74; Ta 0.31 -0.18 4.15; Ta 1.24 -3.47 -2.06; Ta 3.63 0.66 -2.05; Ta 1.26 -0.73 -4.00; Ta -3.42 -3.42 0.89; Ta -1.09 0.63 -4.77; Ta -3.43 1.98 -2.97; Ta -2.64 -0.18 4.19; Ta -1.16 2.38 4.19; Ta 3.55 3.35 -1.16; Ta 3.53 3.36 1.59; Ta -3.42 -3.42 -1.99; Ta -1.09 3.31 -3.92; Ta -3.41 -0.71 -3.92; Ta 3.51 0.46 4.19; Ta 1.35 -3.27 4.19; Ta 1.27 -3.42 -4.89; Ta 3.59 0.62 -4.89; Ta -5.73 -2.09 -0.09; Ta -1.14 -2.13 5.65; Ta 1.28 2.05 5.65; Ta -1.10 -2.10 -5.81; Ta 1.28 2.01 -5.81; Ta 3.57 3.34 -4.04; Ta 3.51 3.37 4.19; Ta -3.66 -3.29 4.15; Ta 5.74 2.08 2.73; Ta -5.83 -2.03 2.76; Ta 1.31 -0.75 6.62; Ta -5.75 -2.08 -2.98; Ta -3.46 -3.40 -4.85; Ta 1.21 -0.70 -6.82; Ta -1.14 0.66 6.86; Ta -3.46 2.00 -5.82; Ta -1.13 3.48 6.64; Ta -3.58 -0.76 6.64; Ta -1.10 0.63 -7.52; Ta -3.40 -0.70 -6.80; Ta -1.09 3.29 -6.80; Ta 3.54 0.69 7.49; Ta 1.18 -3.41 7.49; Ta -5.81 -2.04 5.60; Ta 5.77 2.06 5.66; Ta 3.54 3.36 6.78; Ta -5.76 -2.07 -5.85; Ta 1.35 -3.36 -7.66; Ta 3.59 0.51 -7.66; Ta -1.13 -2.01 8.47; Ta 1.18 1.98 8.47; Ta 3.58 3.33 -7.44; Ta -3.44 -3.41 7.49; Ta -1.10 -1.96 -8.64; Ta 1.15 1.94 -8.64; Ta -3.54 -3.35 -7.65; Ta -3.43 1.98 8.48; Ta -3.35 1.94 -8.64; Ta 1.24 -0.71 9.41; Ta -3.48 -0.71 9.41; Ta -1.12 3.37 9.42; Ta -1.10 0.64 -10.11; Ta 1.40 -0.81 -10.11; Ta -1.12 0.65 10.24; Ta -5.80 -2.05 8.45; Ta -5.77 -2.06 -8.69; Ta 3.55 3.35 9.52; Ta -3.60 -0.81 -10.11; Ta -1.10 3.53 -10.11; Ta 0.38 -3.91 -10.11; Ta 3.57 1.63 -10.11; Ta 3.55 0.65 10.36; Ta 1.21 -3.40 10.36; Ta -2.57 -3.91 -10.11; Ta -3.46 -3.40 10.36; Ta -1.12 -2.05 11.31; Ta 1.22 2.00 11.31; Ta -1.10 -1.96 -11.59; Ta 1.15 1.94 -11.59; Ta -3.46 2.00 11.31; Ta -3.35 1.94 -11.59; Ta 1.22 -0.70 12.26; Ta -3.45 -0.70 12.26; Ta -1.12 3.34 12.26; Ta -1.11 0.64 -12.70; Ta -5.79 -2.05 11.31; Ta -5.77 -2.06 -11.53; Ta 3.57 0.51 -12.56; Ta 1.34 -3.35 -12.56; Ta -1.11 0.64 13.11; Ta 3.56 3.34 12.38; Ta -3.55 -3.35 -12.57; Ta 1.20 -0.69 -13.42; Ta 3.56 0.62 13.20; Ta 1.24 -3.39 13.20; Ta 3.57 3.34 -12.79; Ta -1.11 3.30 -13.42; Ta -3.41 -0.69 -13.42; Ta -3.47 -3.39 13.20; Ta -1.11 -2.09 14.14; Ta 1.26 2.01 14.14; Ta -3.48 2.01 14.14; Ta -5.78 -2.06 14.17"}, "run_times": ["relaxations with the learned potential PET-MAD, which propose the guest's sites, 4 runs (118 to 128 atoms): 66 to 239 s each on 16 vCPUs (AMD EPYC, Intel Xeon).", "r²SCAN relaxation (128 atoms): 529 s on 8 vCPUs (Intel Xeon).", "r²SCAN relaxation, in which at least one calculation stopped for want of memory, 12 runs: 270 to 1,296 s each on 8 vCPUs (AMD EPYC, Intel Xeon).", "r²SCAN relaxation, 10 runs (118 to 129 atoms): 312 to 1,265 s each on 16 vCPUs (AMD EPYC, Intel Xeon, Intel Xeon 6975P-C).", "r²SCAN single point, with a search for lower electronic states, in the DFT code, 3 runs (118 to 129 atoms): 1,024 to 2,226 s each on 16 vCPUs (Intel Xeon 6975P-C).", "PBEsol stresses of the perfect crystal, for its lattice, in the DFT code (1 atoms): 38 s on 16 vCPUs (Intel Xeon).", "PBEsol single point, with a search for lower electronic states, in the DFT code, 6 runs (118 to 129 atoms): 20 to 63 s each on one H100.", "PBEsol single point, with a search for lower electronic states, in the DFT code (128 atoms): 500 s on 16 vCPUs (AMD EPYC 9755).", "RPBE stresses of the perfect crystal, for its lattice, in the DFT code (1 atoms): 9 s on 16 vCPUs (Intel Xeon).", "RPBE single point, with a search for lower electronic states, in the DFT code, 6 runs (118 to 129 atoms): 25 to 77 s each on one H100.", "RPBE single point, with a search for lower electronic states, in the DFT code (128 atoms): 591 s on 16 vCPUs (AMD EPYC 9755).", "r²SCAN relaxation, 22 runs (117 to 119 atoms): 20 to 210 s each on one H100.", "r²SCAN single point, with a search for lower electronic states, in the DFT code, 9 runs (118 to 119 atoms): 75 to 251 s each on one H100.", "r²SCAN relaxation, in which at least one calculation stopped for want of memory, 4 runs: 991 to 2,241 s each on 16 vCPUs (AMD EPYC 9755, Intel Xeon 6975P-C)."]}